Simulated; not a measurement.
{"formula": "SrAcAl3O7", "space_group": "Cmm2", "property": "phonon spectrum", "method": {"name": "harmonic phonons by finite displacements in r²SCAN", "program": "The DFT code for the forces and phonopy 4.13 for the interpolation, with our own scripts for the force constants and sums", "known_error": "In our tests of r²SCAN on insulators without moments, the highest optical frequency at Γ, without any longitudinal shift, was typically 1.3% from the measured one (91 crystals) and the entropy at 298 K 1.2% (62), with nine in ten within about 6 and 4%, but one soft polar mode was 30% too low."}, "notes": ["The force constants are from frozen waves at 6 distinct wavevectors, on a superlattice that is at least 10 Å across.", "The LO–TO splitting is from Born charges and ε∞ found by perturbation theory with r²SCAN.", "The optical frequencies at Γ are without the shift of the longitudinal modes.", "The sums over the modes are given whether or not the crystal survives to each temperature, and leave out anharmonicity and thermal expansion.", "An instability between the calculated wavevectors could be missed, as could a weak one to a uniform strain.", "The Debye temperature is that of a Debye spectrum with the same mean frequency, and can lie far from the usual one, which rests on the sound waves.", "The dispersion's lines are in the reciprocal axes of the conventional cell, and run from Γ up to the wave that doubles the primitive cell. A point with * is interpolated, which is least sure for the lowest branches, and can make a real mode imaginary. At ζ = 0 the longitudinal modes have their shift for that direction.", "Wavevectors q are in the reciprocal axes of the conventional cell.", "The vibrations are calculated without spin–orbit coupling, which can shift them with such heavy atoms.", "The remaining notes are on the crystal's structure and ground state.", "The gap in r²SCAN is typically 20 to 30% too narrow, by our tests."], "structure": {"cell": {"a": 11.136, "b": 11.365, "c": 5.302}, "sites": [["Sr", "4d", 0.16, 0, 0], ["Al", "4c", 0.25, 0.25, 0.4847], ["Al", "4d", 0.355, 0, 0.4529], ["Al", "4e", 0, 0.1395, 0.525], ["Ac", "4e", 0, 0.3347, 0.9828], ["O", "2a", 0, 0, 0.6581], ["O", "2b", 0, 0.5, 0.3207], ["O", "4d", 0.3615, 0, 0.7803], ["O", "4e", 0, 0.1424, 0.1988], ["O", "8f", 0.1243, 0.2109, 0.6704], ["O", "8f", 0.2077, 0.3743, 0.3038]], "relaxed_in": "r²SCAN", "starting_structure": "a guess, made by putting other elements into another crystal's structure, and relaxing or resizing it with learned potentials"}, "values": {"has_imaginary_modes": false, "highest_frequency_cm-1": 943, "optical_frequencies_at_gamma_cm-1": [62, 75, 89, 97, 110, 115, 118, 127, 137, 151, 172, 177, 181, 186, 194, 200, 200, 217, 218, 226, 231, 240, 251, 261, 265, 274, 284, 293, 294, 306, 318, 334, 334, 353, 355, 374, 383, 386, 392, 414, 423, 424, 479, 486, 498, 534, 572, 573, 586, 586, 602, 622, 626, 648, 663, 751, 754, 755, 757, 761, 765, 776, 780, 796, 804, 817, 827, 883, 923], "highest_longitudinal_frequency_at_gamma_cm-1": 943, "frequencies_at_zone_boundary_cm-1": {"q = (1/2, 1/2, 0)": [55, 58, 60, 68, 85, 90, 100, 102, 111, 119, 138, 154, 156, 157, 168, 180, 188, 191, 195, 207, 226, 228, 238, 239, 250, 252, 267, 269, 271, 279, 289, 290, 308, 314, 318, 319, 329, 339, 384, 388, 400, 410, 429, 438, 469, 470, 487, 493, 555, 559, 576, 586, 604, 605, 627, 630, 633, 657, 747, 754, 757, 759, 763, 771, 781, 787, 821, 822, 831, 831, 885, 933], "q = (0, 0, 1/2)": [64, 67, 68, 83, 87, 100, 104, 106, 116, 120, 125, 126, 150, 155, 161, 164, 170, 176, 184, 186, 203, 231, 237, 242, 244, 254, 260, 261, 265, 271, 296, 297, 312, 312, 316, 325, 343, 359, 379, 381, 386, 392, 424, 440, 459, 465, 479, 492, 531, 565, 579, 582, 588, 610, 620, 635, 638, 666, 753, 757, 761, 772, 780, 783, 787, 798, 804, 811, 814, 872, 890, 912], "q = (1/2, 1/2, 1/2)": [68, 69, 79, 84, 89, 101, 102, 109, 120, 124, 127, 143, 144, 154, 155, 160, 179, 184, 196, 197, 209, 214, 223, 226, 260, 260, 265, 266, 267, 277, 280, 281, 290, 297, 322, 329, 348, 355, 378, 383, 390, 400, 446, 447, 454, 460, 468, 471, 551, 556, 575, 585, 596, 600, 619, 639, 648, 661, 754, 755, 767, 771, 772, 784, 796, 800, 812, 812, 844, 846, 868, 911], "q = (1, 0, 0)": [68, 70, 72, 75, 76, 98, 103, 105, 118, 129, 130, 133, 136, 149, 168, 174, 179, 186, 199, 224, 226, 230, 231, 241, 254, 268, 269, 276, 277, 281, 281, 284, 304, 308, 313, 318, 324, 342, 385, 392, 409, 412, 430, 452, 454, 458, 479, 482, 548, 572, 573, 588, 616, 616, 622, 626, 631, 664, 739, 752, 756, 760, 762, 766, 780, 781, 820, 827, 841, 851, 874, 924], "q = (1, 0, 1/2)": [69, 71, 77, 84, 86, 90, 98, 109, 119, 122, 131, 133, 140, 161, 162, 165, 175, 181, 210, 215, 217, 220, 222, 224, 233, 237, 259, 260, 270, 274, 288, 298, 302, 302, 310, 316, 331, 374, 387, 396, 409, 413, 435, 447, 450, 452, 452, 455, 537, 545, 571, 582, 614, 624, 629, 634, 646, 657, 752, 759, 760, 774, 776, 793, 798, 799, 810, 817, 829, 848, 863, 910]}, "dispersion_cm-1": {"(ζ, 0, 0)": {"ζ = 0": [0, 0, 0, 62, 75, 89, 97, 110, 118, 122, 127, 137, 170, 172, 177, 181, 186, 194, 200, 206, 217, 218, 226, 231, 245, 251, 265, 267, 274, 283, 293, 297, 306, 318, 334, 337, 353, 355, 383, 386, 392, 413, 423, 424, 454, 479, 486, 499, 534, 573, 576, 586, 586, 602, 622, 626, 648, 663, 752, 755, 757, 761, 765, 767, 780, 796, 804, 817, 827, 849, 891, 923], "ζ = 1/2*": [46, 47, 67, 72, 72, 96, 97, 106, 118, 118, 134, 138, 151, 163, 174, 188, 190, 194, 200, 204, 206, 222, 236, 241, 244, 253, 265, 270, 272, 283, 285, 292, 317, 322, 325, 329, 338, 346, 350, 382, 416, 417, 422, 448, 457, 470, 482, 490, 553, 558, 574, 590, 599, 611, 624, 624, 640, 662, 745, 753, 760, 761, 763, 766, 781, 787, 815, 823, 827, 850, 885, 924], "ζ = 1": [68, 70, 72, 75, 76, 98, 103, 105, 118, 129, 130, 133, 136, 149, 168, 174, 179, 186, 199, 224, 226, 230, 231, 241, 254, 268, 269, 276, 277, 281, 281, 284, 304, 308, 313, 318, 324, 342, 385, 392, 409, 412, 430, 452, 454, 458, 479, 482, 548, 572, 573, 588, 616, 616, 622, 626, 631, 664, 739, 752, 756, 760, 762, 766, 780, 781, 820, 827, 841, 851, 874, 924]}, "(0, ζ, 0)": {"ζ = 0": [0, 0, 0, 62, 75, 89, 97, 110, 115, 127, 133, 144, 151, 175, 177, 181, 186, 194, 200, 200, 218, 224, 226, 240, 241, 251, 261, 265, 283, 286, 293, 294, 306, 318, 334, 334, 353, 363, 374, 383, 392, 414, 421, 424, 455, 479, 494, 498, 534, 572, 573, 586, 599, 602, 622, 626, 648, 663, 751, 754, 755, 757, 765, 776, 780, 788, 804, 817, 827, 841, 883, 943], "ζ = 1/2*": [46, 47, 68, 75, 87, 87, 91, 102, 114, 120, 135, 145, 148, 169, 176, 181, 183, 189, 198, 208, 211, 230, 231, 242, 244, 253, 260, 275, 277, 282, 290, 301, 303, 320, 323, 331, 335, 340, 360, 380, 419, 424, 428, 430, 454, 471, 488, 490, 542, 570, 580, 590, 592, 622, 623, 627, 631, 660, 746, 753, 757, 760, 761, 772, 780, 782, 820, 823, 828, 842, 879, 936], "ζ = 1": [68, 70, 72, 75, 76, 98, 103, 105, 118, 129, 130, 133, 136, 149, 168, 174, 179, 186, 199, 224, 226, 230, 231, 241, 254, 268, 269, 276, 277, 281, 281, 284, 304, 308, 313, 318, 324, 342, 385, 392, 409, 412, 430, 452, 454, 458, 479, 482, 548, 572, 573, 588, 616, 616, 622, 626, 631, 664, 739, 752, 756, 760, 762, 766, 780, 781, 820, 827, 841, 851, 874, 924]}, "(0, 0, ζ)": {"ζ = 0": [0, 0, 0, 62, 75, 89, 97, 111, 115, 118, 127, 137, 151, 172, 177, 185, 186, 200, 200, 215, 217, 226, 231, 238, 240, 251, 261, 267, 274, 284, 294, 306, 312, 318, 334, 334, 354, 355, 374, 383, 386, 392, 414, 423, 425, 479, 486, 498, 534, 572, 575, 586, 588, 610, 622, 626, 648, 673, 751, 754, 755, 761, 765, 765, 776, 796, 804, 817, 827, 883, 887, 923], "ζ = 1/4*": [46, 46, 63, 80, 85, 96, 100, 111, 111, 111, 129, 133, 144, 167, 169, 170, 170, 189, 191, 200, 217, 228, 234, 237, 240, 253, 261, 264, 269, 280, 296, 300, 309, 315, 328, 330, 349, 358, 376, 382, 385, 392, 419, 431, 436, 477, 483, 495, 532, 568, 577, 584, 588, 610, 623, 630, 641, 669, 753, 756, 761, 764, 775, 776, 776, 798, 801, 815, 821, 878, 888, 918], "ζ = 1/2": [64, 67, 68, 83, 87, 100, 104, 106, 116, 120, 125, 126, 150, 155, 161, 164, 170, 176, 184, 186, 203, 231, 237, 242, 244, 254, 260, 261, 265, 271, 296, 297, 312, 312, 316, 325, 343, 359, 379, 381, 386, 392, 424, 440, 459, 465, 479, 492, 531, 565, 579, 582, 588, 610, 620, 635, 638, 666, 753, 757, 761, 772, 780, 783, 787, 798, 804, 811, 814, 872, 890, 912]}}, "density_of_states": {"bin_width_cm-1": 50, "percent_of_modes": [0, 8, 9, 9, 8, 10, 7, 4, 5, 5, 1, 5, 6, 1, 0, 10, 5, 2, 1]}, "mean_frequency_cm-1": 406, "mean_frequency_by_element_cm-1": {"Sr": 136, "Al": 485, "Ac": 102, "O": 453}, "debye_temperature_of_the_mean_frequency_K": 778, "widest_gap_cm-1": 66, "branch_groups": [{"branches": 48, "range_cm-1": [0, 499], "kinetic_energy_percent": {"O": 56, "Al": 19, "Ac": 12, "Sr": 12}}, {"branches": 9, "range_cm-1": [531, 648], "kinetic_energy_percent": {"O": 57, "Al": 43}}, {"branches": 1, "range_cm-1": [656, 673], "kinetic_energy_percent": {"Al": 59, "O": 41}}, {"branches": 13, "range_cm-1": [739, 891], "kinetic_energy_percent": {"O": 69, "Al": 31}}, {"branches": 1, "range_cm-1": [910, 943], "kinetic_energy_percent": {"O": 77, "Al": 23}}], "zero_point_energy_meV_per_atom": 75.4, "vibrational_free_energy_meV_per_atom": {"50 K": 75, "100 K": 74, "200 K": 65, "298 K": 49, "600 K": -33, "1000 K": -196}, "vibrational_entropy_J_per_K_mol_atoms": {"50 K": 1.4, "100 K": 4.9, "200 K": 12.2, "298 K": 18.6, "600 K": 32.9, "1000 K": 44.9}, "isochoric_heat_capacity_J_per_K_mol_atoms": {"50 K": 3.0, "100 K": 7.5, "200 K": 14.0, "298 K": 17.9, "600 K": 22.5, "1000 K": 24.0}, "isochoric_specific_heat_at_298_K_J_per_g_K": 0.422, "mean_on_site_force_constant_N_per_m": {"Sr": 115, "Al": 462, "Ac": 190, "O": 246}, "rms_displacement_along_one_axis_at_298_K_Å": {"Sr": 0.083, "Al": 0.067, "Ac": 0.072, "O": 0.087}, "rms_displacement_along_one_axis_at_0_K_Å": {"Sr": 0.04, "Al": 0.043, "Ac": 0.03, "O": 0.057}, "rms_displacement_by_axis_at_298_K_Å": {"Sr": {"a": 0.07, "b": 0.096, "c": 0.082}, "Al": {"a": 0.067, "b": 0.067, "c": 0.068}, "Ac": {"a": 0.082, "b": 0.062, "c": 0.071}, "O": {"a": 0.09, "b": 0.089, "c": 0.081}}}, "ground_state": {"method": "r²SCAN", "program": "dft", "energy_above_hull_meV_per_atom": 0, "magnetic_order": "none"}, "notes_on_the_results": {"notes": ["The zone's boundary is listed only where a wave doubles the cell. The softest mode there has 62% of its kinetic energy on Ac, 17% on O and 13% on Sr."]}, "run_times": {"this_property": ["r²SCAN single point, 45 runs (24 atoms, 32 k-points): 54 s to 1.8 min each on 4 vCPUs (Intel Xeon), summing to 68 min.", "r²SCAN single point, 138 runs (48 atoms, 16 k-points): 21 s to 1.7 min each on 16 vCPUs, summing to 2.1 h.", "r²SCAN DFPT permittivity and Born charges with their ground state (24 atoms, 24 k-points, 96-point k-mesh for the field's response in a reduced basis): 3.5 min on 16 vCPUs (Intel Xeon).", "phonopy, phonon spectrum and thermal properties from given force constants (24 atoms): 5 s on 4 vCPUs (AMD EPYC).", "phonopy, phonon density of states from given force constants (24 atoms): 3 s on 4 vCPUs (AMD EPYC).", "phonopy, phonon dispersion from given force constants (24 atoms): 2 s on 4 vCPUs (AMD EPYC).", "Together these used 39 vCPU-hours."]}}